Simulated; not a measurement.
{"material": "R3m MoS₂(0001) on I-42d AgAlS₂(101)", "family": "junctions of semiconductors and insulators", "design": {"substrate": "AgAlS2", "film": "MoS2 R3m", "fit": 1}, "method": "One abrupt interface between two stoichiometric slabs in vacuum, at 0 K, with the film strained to the substrate. Indices are on the axes of each space group's standard setting. Each crystal was relaxed beforehand in r²SCAN+rVV10 in VASP. The learned potential PET-MAD ranked its faces and endings, and with D3 chose the arrangement, and but for magnetic metals and some other magnets set the film's thinning and inner displacements and each slab's far face, which DFT holds as they are. r²SCAN+rVV10 in our DFT code (PAW, 480 eV, dipole correction) relaxed up to 6 Å on each side of the interface, and the same atoms of each slab alone, for up to three pairs of endings. The values are those of the pair with the highest work of separation less the cost of its two cuts, which is the potential's less what the bare slabs gain in DFT. Band edges are those of the unstrained bulk crystals in HSE06, plus any spin–orbit shift from r²SCAN in VASP, lined up by the atoms' potentials in each slab's middle, and followed to the interface along any field there.", "check_against_measurements": {"summary": "The valence offsets were compared with published measurements on 103 pairs, whatever face was measured, and the conduction offsets on 40, many of them derived from measured gaps. They were 0.91 and 0.93 eV off (root mean square). Half of the valence offsets were within 0.38 eV, but 19 missed by over 1 eV, and the worst by 3.9 eV. Sorted afterwards, those with a face that is said to be made neutral by a partly filled plane, or with a warning of a field, did no better than predicting no change, and those with a gap of over 6 eV were about 1.2 eV off. The work and the dipole are unchecked. About a fifth of the library was added after this comparison: most of its magnets, ordered alloys and semimetals, every crystal of over 24 atoms, and those with Pr, Nd or a noble gas.", "properties": {"valence offset": {"bar": "missed, with a mean error in a change of 0.92 eV, against a bar of 0.35 and 1.76 for predicting no change", "least_change_taken_as_resolved": "0.95 eV"}, "conduction offset": {"bar": "missed, with a mean error in a change of 0.70 eV, against a bar of 0.35 and 1.42 for predicting no change", "least_change_taken_as_resolved": "0.95 eV"}}}, "known_limit": "Our DFT code often warns that a k-mesh, which is shifted off Γ, lacks the crystal's symmetry. For 107 bulk crystals with that warning, the HSE06 gaps were within 0.1 eV of VASP's. Its effect on the slabs is untested.", "warnings": ["Nothing tests how far the two crystals would react in time, or whether this interface could be grown. Other faces, endings or oxygen contents can give very different values."], "substrate": {"formula": "AgAlS2", "space_group": "I-42d", "lattice_lengths_A": [5.707, 5.707, 10.278], "face": "(101)", "cells_in_the_ending": 1, "outer_planes_before_relaxing": "Ag, S at 0.6 Å, Ag at 1.2 Å, S at 2.1 Å", "on_the_relaxed_bare_face": "each element's outermost atom lies at a depth of 0.0 Å for S, 0.4 Å for Ag and 2.0 Å for Al", "hse06_gap_eV": 3.19, "r2scan_rvv10_gap_without_spin_orbit_coupling_eV": 2.51, "spin_orbit_coupling_included": true, "bare_ionisation_energy_eV": 6.63, "bare_electron_affinity_eV": 3.44}, "film": {"formula": "MoS2", "space_group": "R3m", "lattice_lengths_A": [3.178, 3.178, 18.608], "face": "(0001)", "cells_in_the_ending": 1, "outer_planes_before_relaxing": "S, Mo at 1.6 Å", "on_the_relaxed_bare_face": "each element's outermost atom lies at a depth of 0.0 Å for S and 1.5 Å for Mo", "note": "The lattice lengths are the unstrained crystal's, and the bare levels the strained film's.", "hse06_gap_eV": 1.41, "r2scan_rvv10_gap_without_spin_orbit_coupling_eV": 1.02, "spin_orbit_coupling_included": true, "bare_ionisation_energy_eV": 5.84, "bare_electron_affinity_eV": 4.43}, "fit": "11 cells of MoS₂(0001) on 3 of AgAlS₂(101), with [10-10] along [010], in 100.6 Å² and 228 atoms; the film is strained by +3.7% and +0.9% in the plane and −0.8% along its normal", "values": {"valence_offset_eV": 0.51, "conduction_offset_eV": -1.28, "work_of_separation_J_per_m2": 0.31, "shortest_distance_across_A": 2.7, "interface_dipole_eV": -0.29, "alignment": "straddling (type I), with the lower conduction edge in MoS₂ and the higher valence edge in MoS₂"}, "standard_errors": {}, "definitions": {"valence_offset_eV": "The film's valence edge less the substrate's.", "conduction_offset_eV": "The film's conduction edge less the substrate's.", "work_of_separation_J_per_m2": "The energy to part the interface into two relaxed slabs, with the film still strained.", "shortest_distance_across_A": "The shortest distance between an atom of the substrate and one of the film.", "interface_dipole_eV": "How far joining raises the film's levels against the substrate's, from where a common vacuum level puts them."}, "search": ["the learned potential PET-MAD, with D3's dispersion, relaxed 32 placings of 2 pairs of endings, and has a work of separation of 0.32 J/m² for this one", "AgAlS₂ ends, before relaxing and in one cell of its face, in Ag, S at 0.6 Å, Ag at 1.2 Å, S at 2.1 Å", "MoS₂ ends, before relaxing and in one cell of its face, in S, Mo at 1.6 Å"], "other_endings": ["in the same DFT with AgAlS₂ ending in S, Al at 0.4 Å, S at 1.0 Å, Al at 1.7 Å, which ranks 0.08 J/m² behind: valence offset +1.13 eV, conduction offset −0.65 eV, dipole +0.00 eV and work of separation 0.23 J/m², with a bare ionisation energy of 6.98 eV for AgAlS₂ and S–S nearest across (its joined cell's furthest atom, of Al, moved 0.68 Å)"], "bonding": "shortest distance across 2.70 Å (S–Ag, the film's atom first); contacts within 1.17 times their covalent radii and 0.7 Å of both atoms' shortest: S–Ag 1.0 per nm² at 2.70 Å", "structure": {"cell_A": [[5.708, 0.0, 0.0], [-2.854, 17.634, 0.0], [0.0, 0.0, 56.0]], "symbols": "S Al S Al S Ag S Ag S Al S Al S Ag S Ag S Al S Al S Ag S Ag S Al S Al S Ag S Ag S Al S Al S Ag S Ag S Al S Al S Ag S Ag S Al S Al S Ag S Ag S Al S Al S Ag S Ag S Al S Al S Ag S Ag S Al S Al S Ag S Ag S Al S Al S Ag S Ag S Al S Al S Ag S Ag S Mo S S Mo S S Mo S S Mo S S Mo S S Mo S S Mo S S Mo S S Mo S S Mo S S Mo S S Mo S S Mo S S Mo S S Mo S S Mo S S Mo S S Mo S S Mo S S Mo S S Mo S S Mo S S Mo S S Mo S S Mo S S Mo S S Mo S S Mo S S Mo S S Mo S S Mo S S Mo S S Mo S S Mo S S Mo S S Mo S S Mo S S Mo S S Mo S S Mo S S Mo S S Mo S S Mo S S Mo S", "substrate_atoms": 96, "positions_from_the_learned_potential_A": [[-1.49, 12.11, 6.6], [3.22, 13.73, 7.62], [-1.62, 15.73, 7.41], [2.83, 17.43, 8.15], [1.32, 13.36, 8.68], [-0.14, 15.34, 9.42], [1.69, 17.01, 10.08], [2.86, 12.95, 10.66], [-1.43, 14.89, 11.55], [2.85, 16.58, 11.96], [1.18, 12.52, 12.58], [-0.0, 14.34, 13.2], [1.43, 16.03, 13.61], [2.85, 12.09, 14.45], [-1.18, 13.91, 15.08], [2.85, 15.72, 15.7], [1.43, 11.78, 16.54], [0.0, 13.48, 16.95], [1.18, 15.29, 17.57], [0.0, 17.11, 18.19], [-1.43, 12.93, 18.6], [2.85, 14.86, 19.44], [-1.18, 16.68, 20.07], [-0.0, 12.6, 20.69], [1.41, 14.56, 21.51], [-0.01, 16.24, 21.95], [-1.7, 12.2, 22.54], [2.79, 14.0, 23.23], [-1.55, 15.81, 23.55], [0.26, 12.13, 24.04], [1.97, 13.48, 25.19], [0.06, 14.9, 25.06], [4.21, 0.35, 6.6], [3.22, 1.97, 7.62], [4.09, 3.97, 7.41], [2.83, 5.67, 8.15], [1.32, 1.6, 8.68], [-0.14, 3.59, 9.42], [1.69, 5.25, 10.08], [2.86, 1.19, 10.66], [4.28, 3.14, 11.55], [2.85, 4.83, 11.96], [1.18, 0.77, 12.58], [0.0, 2.58, 13.2], [1.43, 4.28, 13.61], [2.85, 0.34, 14.45], [4.53, 2.15, 15.08], [2.85, 3.97, 15.7], [1.43, 0.03, 16.54], [0.0, 1.72, 16.95], [1.18, 3.54, 17.57], [-0.0, 5.35, 18.19], [4.28, 1.17, 18.6], [2.85, 3.11, 19.44], [4.53, 4.92, 20.07], [0.0, 0.86, 20.7], [1.43, 2.8, 21.53], [-0.01, 4.47, 21.94], [4.01, 0.44, 22.55], [2.81, 2.25, 23.26], [4.21, 4.02, 23.57], [0.23, 0.51, 24.09], [1.99, 1.74, 25.23], [0.16, 3.3, 25.2], [1.36, 6.23, 6.6], [0.36, 7.85, 7.62], [1.23, 9.85, 7.41], [-0.02, 11.55, 8.15], [4.17, 7.48, 8.68], [2.72, 9.46, 9.42], [-1.16, 11.13, 10.08], [0.01, 7.07, 10.66], [1.43, 9.01, 11.55], [0.0, 10.71, 11.96], [4.03, 6.64, 12.58], [2.85, 8.46, 13.2], [-1.43, 10.15, 13.61], [-0.0, 6.21, 14.45], [1.68, 8.03, 15.08], [-0.0, 9.85, 15.7], [4.28, 5.91, 16.54], [2.85, 7.6, 16.95], [4.03, 9.42, 17.57], [2.85, 11.23, 18.19], [1.43, 7.05, 18.6], [0.0, 8.99, 19.44], [1.68, 10.8, 20.07], [2.89, 6.76, 20.68], [4.29, 8.71, 21.52], [2.84, 10.36, 21.95], [1.14, 6.33, 22.48], [-0.06, 8.11, 23.24], [1.38, 9.85, 23.6], [3.04, 6.33, 24.0], [-0.9, 7.5, 25.17], [2.94, 9.04, 25.3], [3.09, 6.36, 49.4], [1.19, 6.36, 47.86], [3.09, 6.36, 46.33], [4.05, 4.75, 43.3], [2.16, 4.75, 41.76], [4.05, 4.75, 40.23], [2.15, 4.75, 37.14], [3.11, 6.36, 35.61], [2.15, 4.75, 34.07], [3.12, 6.34, 31.04], [1.23, 6.34, 29.5], [3.12, 6.34, 27.97], [3.09, 9.56, 49.4], [1.19, 9.56, 47.86], [3.09, 9.57, 46.33], [4.05, 7.96, 43.3], [2.16, 7.96, 41.76], [4.05, 7.96, 40.23], [2.15, 7.96, 37.14], [3.11, 9.56, 35.61], [2.15, 7.96, 34.07], [3.13, 9.54, 31.04], [1.22, 9.56, 29.53], [3.12, 9.56, 27.98], [0.23, 7.96, 49.4], [4.05, 7.96, 47.86], [0.23, 7.96, 46.33], [1.2, 6.35, 43.3], [-0.7, 6.36, 41.76], [1.2, 6.36, 40.23], [-0.7, 6.35, 37.14], [0.25, 7.96, 35.61], [-0.7, 6.36, 34.07], [0.27, 7.94, 31.05], [4.09, 7.94, 29.5], [0.29, 7.96, 28.0], [3.09, 12.77, 49.4], [1.19, 12.77, 47.86], [3.09, 12.77, 46.33], [-1.65, 11.16, 43.3], [2.16, 11.16, 41.76], [-1.65, 11.17, 40.23], [2.15, 11.16, 37.14], [3.11, 12.77, 35.61], [2.15, 11.17, 34.07], [3.12, 12.75, 31.07], [1.23, 12.76, 29.53], [3.14, 12.76, 28.02], [0.23, 11.17, 49.4], [-1.66, 11.17, 47.86], [0.23, 11.17, 46.33], [1.2, 9.56, 43.3], [-0.7, 9.56, 41.76], [1.2, 9.56, 40.23], [-0.7, 9.56, 37.14], [0.25, 11.16, 35.61], [-0.7, 9.56, 34.07], [0.27, 11.16, 31.07], [-1.62, 11.16, 29.53], [0.27, 11.16, 27.98], [3.09, 15.98, 49.4], [1.19, 15.98, 47.86], [3.09, 15.98, 46.33], [-1.65, 14.37, 43.3], [2.16, 14.37, 41.76], [-1.65, 14.37, 40.23], [2.15, 14.37, 37.14], [3.11, 15.97, 35.61], [2.15, 14.37, 34.07], [3.11, 15.98, 31.07], [1.22, 15.97, 29.53], [3.11, 15.96, 27.98], [0.23, 14.37, 49.4], [-1.66, 14.37, 47.86], [0.23, 14.37, 46.33], [1.2, 12.77, 43.3], [-0.7, 12.77, 41.76], [1.2, 12.77, 40.23], [-0.7, 12.77, 37.14], [0.25, 14.37, 35.61], [-0.7, 12.77, 34.07], [0.26, 14.37, 31.06], [-1.64, 14.37, 29.54], [0.24, 14.37, 28.01], [0.23, 1.55, 49.4], [4.05, 1.55, 47.86], [0.23, 1.55, 46.33], [-1.65, 17.58, 43.3], [2.16, 17.58, 41.76], [-1.65, 17.58, 40.23], [2.15, 17.58, 37.14], [0.25, 1.55, 35.61], [2.15, 17.58, 34.07], [0.26, 1.54, 31.05], [4.07, 1.54, 29.52], [0.24, 1.53, 27.99], [0.23, 17.58, 49.4], [-1.66, 17.58, 47.86], [0.23, 17.58, 46.33], [1.2, 15.97, 43.3], [-0.7, 15.97, 41.76], [1.2, 15.98, 40.23], [-0.7, 15.97, 37.14], [0.25, 17.58, 35.61], [-0.7, 15.98, 34.07], [0.26, 17.57, 31.06], [-1.64, 17.56, 29.52], [0.26, 17.56, 27.98], [0.23, 4.75, 49.4], [4.05, 4.75, 47.86], [0.23, 4.76, 46.33], [1.2, 3.15, 43.3], [5.01, 3.15, 41.76], [1.2, 3.15, 40.23], [5.0, 3.15, 37.14], [0.25, 4.75, 35.61], [5.0, 3.15, 34.07], [0.27, 4.74, 31.03], [4.08, 4.74, 29.5], [0.26, 4.73, 27.95], [3.09, 3.15, 49.4], [1.19, 3.15, 47.86], [3.09, 3.15, 46.33], [4.05, 1.55, 43.3], [2.16, 1.55, 41.76], [4.05, 1.55, 40.23], [2.15, 1.55, 37.14], [3.11, 3.15, 35.61], [2.15, 1.55, 34.07], [3.12, 3.15, 31.05], [1.22, 3.14, 29.5], [3.13, 3.14, 27.98]], "relaxed_positions_A": [[-1.49, 12.11, 6.6], [3.22, 13.73, 7.62], [-1.62, 15.73, 7.41], [2.83, 17.43, 8.15], [1.32, 13.36, 8.68], [-0.14, 15.34, 9.42], [1.69, 17.01, 10.08], [2.86, 12.95, 10.66], [-1.43, 14.89, 11.55], [2.85, 16.58, 11.96], [1.18, 12.52, 12.58], [0.0, 14.34, 13.2], [1.43, 16.03, 13.61], [2.85, 12.09, 14.45], [-1.18, 13.91, 15.08], [2.85, 15.72, 15.7], [1.43, 11.78, 16.54], [0.0, 13.48, 16.95], [1.18, 15.29, 17.57], [0.0, 17.11, 18.19], [-1.43, 12.93, 18.6], [2.85, 14.86, 19.44], [-1.18, 16.68, 20.07], [-0.0, 12.61, 20.69], [1.42, 14.57, 21.52], [-0.01, 16.25, 21.94], [-1.7, 12.21, 22.54], [2.8, 14.01, 23.23], [-1.53, 15.8, 23.57], [0.24, 12.13, 24.05], [1.98, 13.46, 25.19], [0.04, 14.86, 25.11], [4.21, 0.35, 6.6], [3.22, 1.97, 7.62], [4.09, 3.97, 7.41], [2.83, 5.67, 8.15], [1.32, 1.6, 8.68], [-0.14, 3.59, 9.42], [1.69, 5.25, 10.08], [2.86, 1.19, 10.66], [4.28, 3.14, 11.55], [2.85, 4.83, 11.96], [1.18, 0.77, 12.58], [0.0, 2.58, 13.2], [1.43, 4.28, 13.61], [2.85, 0.34, 14.45], [4.53, 2.15, 15.08], [2.85, 3.97, 15.7], [1.43, 0.03, 16.54], [0.0, 1.72, 16.95], [1.18, 3.54, 17.57], [0.0, 5.35, 18.19], [4.28, 1.17, 18.6], [2.85, 3.11, 19.44], [4.53, 4.92, 20.07], [0.0, 0.86, 20.7], [1.44, 2.8, 21.54], [-0.01, 4.47, 21.94], [4.01, 0.45, 22.55], [2.82, 2.25, 23.26], [4.21, 4.03, 23.59], [0.21, 0.48, 24.1], [1.99, 1.73, 25.23], [0.15, 3.28, 25.21], [1.36, 6.23, 6.6], [0.36, 7.85, 7.62], [1.23, 9.85, 7.41], [-0.02, 11.55, 8.15], [4.17, 7.48, 8.68], [2.72, 9.46, 9.42], [-1.16, 11.13, 10.08], [0.01, 7.07, 10.66], [1.43, 9.01, 11.55], [0.0, 10.71, 11.96], [4.03, 6.64, 12.58], [2.85, 8.46, 13.2], [-1.43, 10.15, 13.61], [0.0, 6.21, 14.45], [1.68, 8.03, 15.08], [0.0, 9.85, 15.7], [4.28, 5.91, 16.54], [2.85, 7.6, 16.95], [4.03, 9.42, 17.57], [2.85, 11.23, 18.19], [1.43, 7.05, 18.6], [0.0, 8.99, 19.44], [1.68, 10.8, 20.07], [2.89, 6.76, 20.68], [4.29, 8.71, 21.54], [2.84, 10.37, 21.95], [1.14, 6.34, 22.48], [-0.05, 8.12, 23.25], [1.39, 9.86, 23.62], [3.02, 6.31, 24.01], [-0.91, 7.5, 25.17], [2.94, 9.05, 25.33], [3.06, 6.35, 49.42], [1.17, 6.35, 47.89], [3.06, 6.35, 46.35], [4.03, 4.74, 43.32], [2.13, 4.74, 41.79], [4.03, 4.74, 40.25], [2.13, 4.74, 37.17], [3.08, 6.35, 35.63], [2.13, 4.74, 34.1], [3.13, 6.34, 31.03], [1.23, 6.34, 29.5], [3.12, 6.34, 27.97], [3.06, 9.55, 49.42], [1.17, 9.55, 47.89], [3.06, 9.56, 46.35], [4.03, 7.95, 43.32], [2.13, 7.95, 41.79], [4.03, 7.95, 40.25], [2.13, 7.95, 37.17], [3.08, 9.55, 35.63], [2.13, 7.95, 34.1], [3.13, 9.54, 31.04], [1.23, 9.55, 29.53], [3.12, 9.56, 27.98], [0.21, 7.95, 49.42], [4.02, 7.95, 47.89], [0.21, 7.95, 46.35], [1.18, 6.35, 43.32], [-0.72, 6.35, 41.79], [1.18, 6.35, 40.25], [-0.73, 6.35, 37.17], [0.23, 7.95, 35.63], [-0.73, 6.35, 34.1], [0.27, 7.94, 31.05], [4.09, 7.94, 29.5], [0.29, 7.97, 28.0], [3.06, 12.76, 49.42], [1.17, 12.76, 47.89], [3.06, 12.76, 46.35], [-1.68, 11.15, 43.32], [2.13, 11.16, 41.79], [-1.68, 11.16, 40.25], [2.13, 11.15, 37.17], [3.08, 12.76, 35.63], [2.13, 11.16, 34.1], [3.12, 12.75, 31.06], [1.23, 12.76, 29.52], [3.14, 12.75, 28.02], [0.21, 11.16, 49.42], [-1.69, 11.16, 47.89], [0.21, 11.16, 46.35], [1.18, 9.55, 43.32], [-0.72, 9.55, 41.79], [1.18, 9.55, 40.25], [-0.73, 9.55, 37.17], [0.23, 11.16, 35.63], [-0.73, 9.55, 34.1], [0.27, 11.16, 31.06], [-1.62, 11.15, 29.53], [0.27, 11.16, 27.98], [3.06, 15.97, 49.42], [1.17, 15.97, 47.89], [3.06, 15.97, 46.35], [-1.68, 14.36, 43.32], [2.13, 14.36, 41.79], [-1.68, 14.36, 40.25], [2.13, 14.36, 37.17], [3.08, 15.96, 35.63], [2.13, 14.36, 34.1], [3.11, 15.97, 31.05], [1.22, 15.97, 29.52], [3.11, 15.96, 27.98], [0.21, 14.36, 49.42], [-1.69, 14.36, 47.89], [0.21, 14.37, 46.35], [1.18, 12.76, 43.32], [-0.72, 12.76, 41.79], [1.18, 12.76, 40.25], [-0.73, 12.76, 37.17], [0.23, 14.36, 35.63], [-0.73, 12.76, 34.1], [0.27, 14.36, 31.05], [-1.64, 14.36, 29.54], [0.24, 14.37, 28.0], [0.21, 1.54, 49.42], [4.02, 1.54, 47.89], [0.21, 1.54, 46.35], [-1.68, 17.57, 43.32], [2.13, 17.57, 41.79], [-1.68, 17.57, 40.25], [2.13, 17.57, 37.17], [0.23, 1.54, 35.63], [2.13, 17.57, 34.1], [0.26, 1.54, 31.04], [4.07, 1.54, 29.51], [0.24, 1.53, 27.99], [0.21, 17.57, 49.42], [-1.69, 17.57, 47.89], [0.21, 17.57, 46.35], [1.18, 15.96, 43.32], [-0.72, 15.96, 41.79], [1.18, 15.97, 40.25], [-0.73, 15.96, 37.17], [0.23, 17.57, 35.63], [-0.73, 15.97, 34.1], [0.26, 17.57, 31.05], [-1.64, 17.56, 29.51], [0.26, 17.56, 27.98], [0.21, 4.74, 49.42], [4.02, 4.74, 47.89], [0.21, 4.75, 46.35], [1.18, 3.14, 43.32], [4.99, 3.14, 41.79], [1.18, 3.14, 40.25], [4.98, 3.14, 37.17], [0.23, 4.74, 35.63], [4.98, 3.14, 34.1], [0.27, 4.74, 31.03], [4.08, 4.74, 29.5], [0.27, 4.73, 27.95], [3.06, 3.14, 49.42], [1.17, 3.14, 47.89], [3.06, 3.14, 46.35], [4.03, 1.54, 43.32], [2.13, 1.54, 41.79], [4.03, 1.54, 40.25], [2.13, 1.54, 37.17], [3.08, 3.14, 35.63], [2.13, 1.54, 34.1], [3.11, 3.15, 31.04], [1.23, 3.14, 29.5], [3.13, 3.14, 27.97]], "largest_force_eV_per_A": 0.038}, "run_times": ["structure search with the learned potential PET-MAD and D3 (228 atoms): 330 s on 16 vCPUs (AMD EPYC).", "r²SCAN+rVV10 potentials and edges of a bulk crystal in our DFT code, 2 runs (3 to 8 atoms): 5 to 9 s each on 16 vCPUs (AMD EPYC).", "HSE06 band edges of a bulk crystal in our DFT code, 2 runs (3 to 8 atoms): 9 to 17 s each on 16 vCPUs (AMD EPYC).", "r²SCAN+rVV10 relaxation of a slab in our DFT code, 5 runs (96 to 228 atoms): 120 to 1,079 s each on 16 vCPUs (AMD EPYC, Intel Xeon).", "r²SCAN+rVV10 single point of a slab in our DFT code, 5 runs (96 to 228 atoms): 33 to 505 s each on 16 vCPUs (AMD EPYC, Intel Xeon)."]}